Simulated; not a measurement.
{"series": "Ti at the grain boundaries of W (bcc)", "what_changes": "the boundary", "about": "These values are gathered from the members' own records, and the series may have further members that aren't given here. A pair of members is compared in the methods that have both. The methods disagree on it if two put it in opposite orders, each by more than any stated margin, and it's otherwise too close to tell if one is within that margin. Signs are counted likewise. A percentage is null where the mean size is within the margin. Agreement between methods doesn't show that they're right.", "quantities": [{"quantity": "segregation energy, in eV: the guest's lowest form at the boundary less its lowest in the bulk, so negative where it's bound", "methods_and_checks": ["r²SCAN relaxations, from a learned potential's search, with the other methods as single points on those structures, scaled to their own lattices. They're at 0 K, with one guest in a small periodic cell. In our tests on 14 cases in metals, twice the area moved the lowest segregation energy by 0.04 eV on average (6% of the mean size, and at most 0.20 eV), and the change in the work of separation by 0.05 eV on average (5% of the mean size, and at most 0.39 eV). Harder searches on other potentials found a form over 0.05 eV lower, in the bulk or at the boundary, in none of 40 random cases, and on the faces in 1 of 40. This sort missed its lab check, of segregation energies in metals. Differences between guests' enthalpies in one metal were off by 0.43 eV, or 139% of their measured size. The median of three of our higher-energy boundaries stood for a polycrystal. Ours is the lowest site's energy at 0 K, while a measurement is made hot, and averages over many sites."], "members": [{"member": "Σ3 (112)[1-10] symmetric tilt boundary", "note": "In PBEsol, at the boundary, there's no value. Another form or spin state lies over 0.05 eV below r²SCAN's lowest there, in that method.", "r²SCAN": 0.15, "RPBE": 0.17}, {"member": "Σ5 (310)[001] symmetric tilt boundary", "r²SCAN": 0.09, "PBEsol": 0.13, "RPBE": 0.13}, {"member": "Σ3 (111)[1-10] symmetric tilt boundary", "r²SCAN": 0.07, "PBEsol": 0.21, "RPBE": 0.1}, {"member": "Σ9 (114)[1-10] symmetric tilt boundary", "r²SCAN": -0.48, "PBEsol": -0.37, "RPBE": -0.44}, {"member": "Σ5 (210)[001] symmetric tilt boundary", "r²SCAN": -0.09, "PBEsol": 0.01, "RPBE": -0.06}, {"member": "Σ9 (221)[1-10] symmetric tilt boundary", "r²SCAN": -0.17, "PBEsol": -0.09, "RPBE": -0.15}], "agreement": {"margin": 0.05, "all methods": {"on_each_member's_sign": {"agree": 5, "disagree": 0, "too_close_to_tell": 1}, "on_each_pair's_order": {"agree": 13, "disagree": 0, "too_close_to_tell": 2}}, "RPBE against r²SCAN": {"on_each_member's_sign": {"agree": 6, "disagree": 0}, "on_each_pair's_order": {"agree": 13, "disagree": 0, "too_close_to_tell": 2}, "mean_difference": 0.03, "mean_absolute_difference_as_percent_of_the_mean_size": 17.1, "mean_absolute_difference_in_changes_between_members_as_percent_of_their_mean_size": 3.9}, "PBEsol against r²SCAN": {"on_each_member's_sign": {"agree": 4, "disagree": 0, "too_close_to_tell": 1}, "on_each_pair's_order": {"agree": 9, "disagree": 0, "too_close_to_tell": 1}, "mean_difference": 0.094, "mean_absolute_difference_as_percent_of_the_mean_size": 52.2, "mean_absolute_difference_in_changes_between_members_as_percent_of_their_mean_size": 16.7}}}, {"quantity": "change in the ideal work of separation, in eV for each guest, when the boundary is parted into two free faces, with the guest in its lowest form on or just under either face", "methods_and_checks": ["r²SCAN relaxations, from a learned potential's search, with the other methods as single points on those structures, scaled to their own lattices. They're at 0 K, with one guest in a small periodic cell. In our tests on 14 cases in metals, twice the area moved the lowest segregation energy by 0.04 eV on average (6% of the mean size, and at most 0.20 eV), and the change in the work of separation by 0.05 eV on average (5% of the mean size, and at most 0.39 eV). Harder searches on other potentials found a form over 0.05 eV lower, in the bulk or at the boundary, in none of 40 random cases, and on the faces in 1 of 40. This sort passed its lab check, of the sign of a guest's effect on cohesion in metals. Most of those measurements are loose, and the size of the change is unchecked."], "members": [{"member": "Σ3 (112)[1-10] symmetric tilt boundary", "note": "In PBEsol, at the boundary, there's no value. Another form or spin state lies over 0.05 eV below r²SCAN's lowest there, in that method.", "r²SCAN": -0.46, "RPBE": -0.4}, {"member": "Σ5 (310)[001] symmetric tilt boundary", "r²SCAN": -0.93, "PBEsol": -0.92, "RPBE": -0.88}, {"member": "Σ3 (111)[1-10] symmetric tilt boundary", "r²SCAN": -0.55, "PBEsol": -0.64, "RPBE": -0.51}, {"member": "Σ9 (114)[1-10] symmetric tilt boundary", "r²SCAN": -0.16, "PBEsol": -0.2, "RPBE": -0.09}, {"member": "Σ5 (210)[001] symmetric tilt boundary", "r²SCAN": -0.69, "PBEsol": -0.72, "RPBE": -0.63}, {"member": "Σ9 (221)[1-10] symmetric tilt boundary", "r²SCAN": -0.58, "PBEsol": -0.61, "RPBE": -0.5}], "agreement": {"margin": 0.05, "all methods": {"on_each_member's_sign": {"agree": 6, "disagree": 0}, "on_each_pair's_order": {"agree": 14, "disagree": 0, "too_close_to_tell": 1}}, "RPBE against r²SCAN": {"on_each_member's_sign": {"agree": 6, "disagree": 0}, "on_each_pair's_order": {"agree": 14, "disagree": 0, "too_close_to_tell": 1}, "mean_difference": 0.06, "mean_absolute_difference_as_percent_of_the_mean_size": 10.7, "mean_absolute_difference_in_changes_between_members_as_percent_of_their_mean_size": 5.7}, "PBEsol against r²SCAN": {"on_each_member's_sign": {"agree": 5, "disagree": 0}, "on_each_pair's_order": {"agree": 9, "disagree": 0, "too_close_to_tell": 1}, "mean_difference": -0.036, "mean_absolute_difference_as_percent_of_the_mean_size": 6.9, "mean_absolute_difference_in_changes_between_members_as_percent_of_their_mean_size": 12.5}}}]}